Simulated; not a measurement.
{"formula": "Ra2ZnIrO6", "space_group": "Fm-3m", "property": "magnetic ordering temperature, exchange couplings and magnons", "method": {"name": "r²SCAN linear response, with a classical Monte Carlo", "program": "The DFT code and UppASD 6.0.2", "known_error": "On insulators it came within a fifth of the measured ordering temperature for 10 of 16 in our first test, but within a quarter for only 3 of 11 in a second, where it gave 0.5 to 5 times the measured one."}, "notes": ["These values belong to the calculated collinear order, which may well not be the real one, and another order would have others.", "The spins are turned slightly, with all the electrons free to relax, and the energy is mapped on E = −Σ J e·e over pairs of unit vectors, so a positive J favours parallel spins.", "The response is on a k-mesh of 108 points, with 212 empty bands and a smearing of 0.05 eV.", "The model leaves out anisotropy, which can hold a collinear order against a small gain.", "The Curie–Weiss temperature is much rougher than an ordering temperature, and can have the wrong sign where couplings compete.", "A coupling's neighbours are the number of such pairs that an atom of its first site has, on average.", "With the same couplings, quantum spins S would have mean-field and Curie–Weiss temperatures (S + 1)/S times as large as these classical ones.", "The values leave out spin–orbit coupling.", "The remaining notes are on the crystal's structure and ground state.", "Nearly all the compounds of Ra from which the hull is built are copies of like elements' compounds, so a missing competing phase is likelier than usual.", "With spin–orbit coupling a gap in r²SCAN is usually too narrow, so it needn't be nearer the real one than the gap without.", "The magnetic orders were compared without spin–orbit coupling, which is strong on Ir, and can change which is lowest.", "r²SCAN can choose the wrong magnetic order, or give one to a crystal that really has none."], "caution": "Some of these results are doubtful; see the notes after them.", "structure": {"cell": {"a": 8.215}, "sites": [["Ra", "8c", 0.25, 0.25, 0.25], ["Zn", "4a", 0, 0, 0], ["Ir", "4b", 0.5, 0.5, 0.5], ["O", "24e", 0.2621, 0, 0]], "relaxed_in": "r²SCAN", "starting_structure": "a guess, made by putting other elements into another crystal's structure, with its cell estimated from like compounds, by learned potentials and a fit to DFT's volumes"}, "values": {"neel_temperature_K": null, "mean_field_temperature_K": null, "curie_weiss_temperature_K": -266, "model_keeps_the_order": false, "magnon_bandwidth_meV": null, "mean_spins_with_what_they_induce_μB": {"Ir": 2.82}, "chief_couplings": [{"pair": "Ir–Ir", "distance_Å": 5.81, "neighbours": 12, "spins": "67% opposed", "J_meV": -5.74}, {"pair": "Ir–Ir", "distance_Å": 8.21, "neighbours": 4, "spins": "parallel", "J_meV": -0.12}, {"pair": "Ir–Ir", "distance_Å": 8.21, "neighbours": 2, "spins": "parallel", "J_meV": 0.07}, {"pair": "Ir–Ir", "distance_Å": 10.06, "neighbours": 8, "spins": "parallel", "J_meV": 0.07}, {"pair": "Ir–Ir", "distance_Å": 10.06, "neighbours": 16, "spins": "opposed", "J_meV": 0.01}]}, "ground_state": {"method": "r²SCAN", "program": "dft", "energy_above_hull_meV_per_atom": 3, "magnetic_order": "antiferromagnetic"}, "notes_on_the_results": {"notes": ["In this calculation it is an insulator. The moment on O (0.19 μB) counts as induced, and not as a spin.", "All of one atom's couplings add up to: Ir +20.9 meV. In such a sum each counts as positive where it favours this order. The model fades them out between 7 and 14 Å, and each sum is of the faded ones, though the chief couplings are given whole. Pairs that the crystal's symmetry relates have different couplings in this order, which no Heisenberg model on a rigid lattice would give. The couplings are therefore averaged, and then add up to: Ir +22.6 meV. In the model, parallel spins lie 46 meV per spin above this order, with the structure held.", "Cooled in UppASD, the model ends in another collinear order, 0.21 meV per spin below this order. That gain is 1.9% of the cooled state's energy. In that state the Ir–Ir pairs at 5.81 Å that are opposed in this order have a mean cosine of −0.50, and the Ir–Ir pairs at 5.81 Å that are parallel in this order have a mean cosine of 0.00. That is for the averaged couplings. With those that were calculated, a small turn lowers this order's energy.", "In a classical Monte Carlo (UppASD) the cooled state orders at 31 K, against 89 K in mean field. Since that state isn't the collinear order that was calculated, neither of its temperatures is given as a value. Couplings from small turns may not hold so far from the calculated order, so they suggest only that turning some spins would lower it.", "In our tests this response put near neighbours' couplings up to about 4 meV too far in favour of the order that it started from. With couplings as weak as these, that can decide whether the order is stable, and raise its temperature and its magnons' energies and speeds.", "The remaining notes are on the crystal's structure and ground state.", "Without a U, the gap in r²SCAN of a compound with moments on an open d shell can be several times too narrow."]}, "run_times": {"this_property": ["r²SCAN single point (20 atoms, 64 k-points, spin-polarised, light settings): 54 s on 4 vCPUs (Intel Xeon).", "r²SCAN single point with exchange couplings (20 atoms, 108 k-points, spin-polarised): 4.2 min on 16 vCPUs (Intel Xeon).", "UppASD, classical Heisenberg Monte Carlo temperature scan with the model's ground state (2 spins and 78 couplings per cell, supercells of some thousands of spins): 54 s on 16 vCPUs (AMD EPYC).", "Together these used 85 vCPU-minutes."]}}